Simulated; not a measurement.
{"material": "I4/mmm Ca₄As₂O(103) on R-3 CaSnF₆(11-20)", "family": "junctions of semiconductors and insulators", "design": {"substrate": "CaSnF6", "film": "Ca4As2O", "fit": 1}, "method": "One abrupt interface between two stoichiometric slabs in vacuum, at 0 K, with the film strained to the substrate. Indices are on the axes of each space group's standard setting. Each crystal was relaxed beforehand in r²SCAN+rVV10 in VASP. The learned potential PET-MAD ranked its faces and endings, and with D3 chose the arrangement, and but for magnetic metals and some other magnets set the film's thinning and inner displacements and each slab's far face, which DFT holds as they are. r²SCAN+rVV10 in our DFT code (PAW, 480 eV, dipole correction) relaxed up to 6 Å on each side of the interface, and the same atoms of each slab alone, for up to three pairs of endings. The values are those of the pair with the highest work of separation less the cost of its two cuts, which is the potential's less what the bare slabs gain in DFT. A further search with PET-MAD and D3 then tried the pairs of endings for which the first had kept no abrupt placing, and kept the lowest abrupt one or, failing that, the lowest that reacts. Its best pair of endings was relaxed in the same way, with its next if that was within 0.5 J/m², unless the potential put them over 1.5 J/m² behind the first search's best. They're ranked against single points of the first search's leading pair on that build, whose relaxed bare substrate they use where they share it. In that ranking the cuts' costs are from the bare slabs' DFT energies. Any lead of under 0.4 J/m² then counts as a tie, as does one against a further pair that rests on the cost of a slab whose two faces are unlike. Band edges are those of the unstrained bulk crystals in HSE06, plus any spin–orbit shift, lined up by the atoms' potentials in each slab's middle, and followed to the interface along any field there. The spin–orbit shifts of CaSnF₆ and Ca₄As₂O are from r²SCAN in VASP.", "check_against_measurements": {"summary": "The valence offsets were compared with published measurements on 103 pairs, whatever face was measured, and the conduction offsets on 40, many of them derived from measured gaps. They were 0.91 and 0.93 eV off (root mean square). Half of the valence offsets were within 0.38 eV, but 19 missed by over 1 eV, and the worst by 3.9 eV. Sorted afterwards, those with a face that is said to be made neutral by a partly filled plane, or with a warning of a field, did no better than predicting no change, and those with a gap of over 6 eV were about 1.2 eV off. The work and the dipole are unchecked. About a fifth of the library was added after this comparison: most of its magnets, ordered alloys and semimetals, every crystal of over 24 atoms, and those with Pr, Nd or a noble gas.", "properties": {"valence offset": {"bar": "missed, with a mean error in a change of 0.92 eV, against a bar of 0.35 and 1.76 for predicting no change", "least_change_taken_as_resolved": "0.95 eV"}, "conduction offset": {"bar": "missed, with a mean error in a change of 0.70 eV, against a bar of 0.35 and 1.42 for predicting no change", "least_change_taken_as_resolved": "0.95 eV"}}}, "known_limit": "Our DFT code often warns that a k-mesh, which is shifted off Γ, lacks the crystal's symmetry. For 107 bulk crystals with that warning, the HSE06 gaps were within 0.1 eV of VASP's. Its effect on the slabs is untested.", "warnings": ["Nothing tests how far the two crystals would react in time, or whether this interface could be grown. Other faces, endings or oxygen contents can give very different values."], "caution": "Some of these results are doubtful; see the notes after them.", "substrate": {"formula": "CaSnF6", "space_group": "R-3", "lattice_lengths_A": [5.176, 5.176, 15.222], "face": "(11-20)", "cells_in_the_ending": 1, "outer_planes_before_relaxing": "F, F₂ at 0.8 Å, CaSn at 1.6 Å, F₃ at 2.5 Å (the cut goes through a plane of F₃, and leaves it partly filled, with F)", "on_the_relaxed_bare_face": "each element's outermost atom lies at a depth of 0.0 Å for F, 1.8 Å for Sn and 2.1 Å for Ca", "hse06_gap_eV": 7.97, "r2scan_rvv10_gap_without_spin_orbit_coupling_eV": 6.47, "spin_orbit_coupling_included": true, "bare_ionisation_energy_eV": 11.5, "bare_electron_affinity_eV": 3.53}, "film": {"formula": "Ca4As2O", "space_group": "I4/mmm", "lattice_lengths_A": [4.53, 4.53, 15.358], "face": "(103)", "cells_in_the_ending": 1, "outer_planes_before_relaxing": "As, Ca₃ at 1.4 Å, As at 2.8 Å", "on_the_relaxed_bare_face": "each element's outermost atom lies at a depth of 0.0 Å for As, 0.7 Å for Ca and 2.9 Å for O", "note": "The lattice lengths are the unstrained crystal's, and the bare levels the strained film's.", "hse06_gap_eV": 1.86, "r2scan_rvv10_gap_without_spin_orbit_coupling_eV": 1.55, "spin_orbit_coupling_included": true, "bare_ionisation_energy_eV": 4.97, "bare_electron_affinity_eV": 3.11}, "fit": "2 cells of Ca₄As₂O(103) on 2 of CaSnF₆(11-20), with [010] along [1-100], in 91.0 Å² and 210 atoms; the film is strained by +2.7% and −4.6% in the plane and +0.5% along its normal", "values": {"valence_offset_eV": 7.23, "conduction_offset_eV": 1.11, "work_of_separation_J_per_m2": 1.76, "shortest_distance_across_A": 2.12, "interface_dipole_eV": 0.7, "alignment": "staggered (type II), with the lower conduction edge in CaSnF₆ and the higher valence edge in Ca₄As₂O"}, "standard_errors": {"work_of_separation_J_per_m2": 0.05, "valence_offset_eV": 0.08, "conduction_offset_eV": 0.08, "interface_dipole_eV": 0.58, "shortest_distance_across_A": 0.1}, "definitions": {"valence_offset_eV": "The film's valence edge less the substrate's.", "conduction_offset_eV": "The film's conduction edge less the substrate's.", "work_of_separation_J_per_m2": "The energy to part the interface into two relaxed slabs, with the film still strained.", "shortest_distance_across_A": "The shortest distance between an atom of the substrate and one of the film.", "interface_dipole_eV": "How far joining raises the film's levels against the substrate's, from where a common vacuum level puts them.", "standard_errors": "Rough allowances for tied endings, a field in a slab, charge in r²SCAN's bands or a semimetal's gap on the k-mesh. They aren't statistical, and leave out the method's own error."}, "search": ["the learned potential PET-MAD, with D3's dispersion, relaxed 32 placings of 2 pairs of endings in its first search and 32 more in its further one, and has a work of separation of 2.04 J/m² for the reported placing", "CaSnF₆ ends, before relaxing and in one cell of its face, in F, F₂ at 0.8 Å, CaSn at 1.6 Å, F₃ at 2.5 Å (the cut goes through a plane of F₃, and leaves it partly filled, with F)", "Ca₄As₂O ends, before relaxing and in one cell of its face, in As, Ca₃ at 1.4 Å, As at 2.8 Å"], "other_endings": ["in the same functional, on the later build, with Ca₄As₂O ending in CaO, As at 0.3 Å, Ca₃ at 1.7 Å, which ranks 0.09 J/m² behind: valence offset +7.07 eV, conduction offset +0.96 eV, dipole −0.47 eV and work of separation 1.66 J/m², with a bare ionisation energy of 3.91 eV for Ca₄As₂O and O–Sn nearest across (its joined cell's furthest atom, of F, moved 3.04 Å; less sure, for a rearranged joined cell and the start of a reaction or of mixing)"], "bonding": "shortest distance across 2.12 Å (Ca–F, the film's atom first); contacts within 1.17 times their covalent radii and 0.7 Å of both atoms' shortest: Ca–F 12.1 per nm² at 2.12–2.39 Å, As–Sn 1.1 per nm² at 2.82 Å, As–Ca 1.1 per nm² at 2.96 Å", "structure": {"cell_A": [[-4.55, 7.725, 0.0], [-7.227, -7.725, 0.0], [0.0, 0.0, 56.0]], "symbols": "F F F Ca Sn F F F F F F Ca Sn F F F F F F Ca Sn F F F F F F Ca Sn F F F F F F Ca Sn F F F F F F Ca Sn F F F F F F Ca Sn F F F F F F Ca Sn F F F F F F Ca Sn F F F F F F Ca Sn F F F F F F Ca Sn F F F F F F Ca Sn F F F F F F Ca Sn F F F F F F Ca Sn F F F Ca O As Ca Ca Ca As Ca O As Ca Ca Ca As Ca O As Ca Ca Ca As Ca O As Ca Ca Ca As Ca O As Ca Ca Ca As Ca O As Ca Ca Ca As Ca O As Ca Ca Ca As Ca O As Ca Ca Ca As Ca O As Ca Ca Ca As Ca O As Ca Ca Ca As Ca O As Ca Ca Ca As Ca O As Ca Ca Ca As Ca O As Ca Ca Ca As Ca O As Ca Ca Ca As", "substrate_atoms": 112, "positions_from_the_learned_potential_A": [[-7.37, -5.44, 7.02], [-3.47, 3.15, 7.46], [-6.38, -2.2, 7.45], [-7.26, -7.55, 8.18], [-5.15, 3.66, 8.24], [-5.34, 1.98, 9.37], [-8.24, -3.5, 8.95], [-9.89, -0.5, 9.07], [-4.21, 4.42, 9.82], [-7.21, -0.6, 9.77], [-2.58, 1.72, 9.95], [-2.29, 3.78, 10.75], [-8.86, -0.04, 10.72], [-9.12, -1.85, 11.43], [-4.62, 0.51, 11.62], [-7.6, -4.46, 11.85], [-1.89, 0.48, 12.29], [-3.51, 3.27, 12.61], [-6.25, -2.08, 12.61], [-4.55, 7.73, 13.41], [-5.22, 3.86, 13.41], [-5.52, 2.08, 14.2], [-8.26, -3.27, 14.21], [-9.84, -0.59, 14.4], [-4.21, 4.45, 15.0], [-7.13, -0.6, 15.19], [-2.64, 1.79, 15.2], [-2.28, 3.86, 16.0], [-8.83, -0.0, 16.0], [-9.14, -1.79, 16.79], [-4.65, 0.6, 16.8], [-7.57, -4.45, 16.99], [-1.94, 0.59, 17.59], [-3.51, 3.27, 17.78], [-6.25, -2.08, 17.79], [-4.55, 7.73, 18.58], [-5.22, 3.86, 18.58], [-5.79, 2.13, 19.41], [-8.23, -3.41, 19.54], [-9.99, -0.48, 19.83], [-4.15, 4.22, 20.21], [-7.24, -1.08, 20.47], [-2.66, 1.6, 20.25], [-2.06, 3.48, 21.35], [-8.86, -0.43, 21.43], [-9.72, -2.11, 21.93], [-5.03, 0.17, 21.35], [-7.92, -5.85, 22.55], [-2.68, 0.08, 22.81], [-3.68, 2.64, 22.65], [-7.44, -3.32, 22.55], [-5.79, -1.79, 22.36], [-5.24, 3.21, 23.67], [-5.93, 1.4, 24.01], [-9.23, -3.34, 25.13], [-4.16, 2.66, 25.3], [-6.03, 2.28, 7.02], [-4.81, -4.58, 7.46], [-5.04, 5.52, 7.45], [-5.92, 0.17, 8.18], [-6.49, -4.07, 8.24], [-6.68, -5.74, 9.37], [-6.9, 4.22, 8.95], [-4.0, -0.5, 9.07], [-5.55, -3.3, 9.82], [-1.32, -0.6, 9.77], [-8.46, 1.72, 9.95], [-8.17, 3.78, 10.75], [-2.97, -0.04, 10.72], [-3.23, -1.85, 11.43], [-10.51, 0.51, 11.62], [-6.26, 3.27, 11.85], [-7.78, 0.48, 12.29], [-4.85, -4.46, 12.61], [-4.91, 5.65, 12.61], [-5.89, -0.0, 13.41], [-6.56, -3.86, 13.41], [-6.86, -5.65, 14.2], [-6.93, 4.46, 14.21], [-3.95, -0.59, 14.4], [-5.55, -3.27, 15.0], [-1.24, -0.6, 15.19], [-8.53, 1.79, 15.2], [-8.16, 3.86, 16.0], [-2.94, -0.0, 16.0], [-3.25, -1.79, 16.79], [-10.54, 0.6, 16.8], [-6.23, 3.27, 16.99], [-7.82, 0.59, 17.59], [-4.85, -4.46, 17.78], [-4.91, 5.65, 17.79], [-5.89, -0.0, 18.58], [-6.56, -3.86, 18.58], [-6.74, -5.64, 19.46], [-6.87, 4.63, 19.36], [-3.82, -0.74, 19.19], [-5.52, -3.2, 20.17], [-1.18, -0.63, 20.7], [-8.24, 1.35, 20.89], [-8.12, 3.52, 20.78], [-3.13, -0.18, 20.92], [-3.55, -2.02, 21.61], [-10.23, 0.4, 22.6], [-6.36, 3.4, 22.09], [-7.71, -0.59, 23.03], [-4.93, -4.12, 22.57], [-4.69, 5.08, 23.48], [-0.51, -0.41, 23.03], [-6.48, -4.7, 23.88], [-1.18, -0.77, 25.13], [-6.67, 3.81, 24.91], [-7.76, -5.53, 26.37], [-5.31, 4.25, 48.98], [-2.34, -1.82, 48.56], [-7.79, -5.8, 48.32], [-9.82, 0.85, 47.19], [-5.3, 6.91, 47.21], [-3.42, -2.55, 46.75], [-5.51, 4.07, 45.66], [-7.95, -5.86, 45.37], [-11.37, -0.07, 45.34], [-5.35, -4.14, 45.16], [-7.26, 2.73, 43.75], [-10.1, 0.82, 43.7], [-1.17, -1.1, 43.65], [-8.01, -5.84, 42.31], [-5.47, -4.13, 42.0], [-8.88, 1.66, 42.0], [-2.92, -2.43, 41.69], [-2.53, 0.57, 40.34], [-7.65, 2.51, 40.29], [-10.5, 0.59, 40.24], [-5.56, -4.14, 38.89], [-3.02, -2.43, 38.59], [-6.43, 3.36, 38.59], [-5.02, 6.99, 38.28], [-7.31, -5.46, 36.93], [-5.2, 4.21, 36.88], [-8.05, 2.29, 36.83], [-3.11, -2.44, 35.48], [-5.12, 6.99, 35.17], [-1.7, 1.19, 35.18], [-9.8, 0.96, 34.87], [-4.86, -3.77, 33.52], [-7.71, -5.68, 33.47], [-5.6, 3.99, 33.42], [-5.21, 6.98, 32.07], [-9.9, 0.96, 31.76], [-6.48, -4.83, 31.76], [-7.35, 2.66, 31.46], [-2.41, -2.0, 29.96], [-5.17, -3.94, 30.15], [-8.21, -5.86, 30.06], [-10.03, 1.0, 28.84], [-7.32, 2.7, 28.28], [-4.05, -3.2, 28.32], [-2.79, 0.41, 28.15], [-0.17, 0.02, 26.92], [-2.65, -2.18, 26.29], [-5.93, -4.3, 27.01], [-9.07, 1.0, 26.52], [-3.03, 0.39, 48.98], [-4.61, 2.04, 48.56], [-10.06, -1.94, 48.32], [-7.55, -3.01, 47.19], [-3.03, 3.05, 47.21], [-5.69, 1.31, 46.75], [-3.24, 0.2, 45.66], [-10.23, -1.99, 45.37], [-9.1, -3.94, 45.34], [-7.62, -0.27, 45.16], [-4.98, -1.13, 43.75], [-7.83, -3.05, 43.7], [-3.45, 2.76, 43.65], [-10.29, -1.97, 42.31], [-7.74, -0.27, 42.0], [-6.6, -2.2, 42.0], [-5.2, 1.43, 41.69], [-4.81, 4.43, 40.34], [-5.38, -1.35, 40.29], [-8.22, -3.27, 40.24], [-7.84, -0.28, 38.89], [-5.29, 1.43, 38.59], [-4.15, -0.5, 38.59], [-2.75, 3.13, 38.28], [-9.59, -1.6, 36.93], [-2.93, 0.35, 36.88], [-5.78, -1.57, 36.83], [-5.39, 1.42, 35.48], [-2.84, 3.13, 35.17], [-3.98, 5.06, 35.18], [-7.52, -2.9, 34.87], [-7.14, 0.1, 33.52], [-9.98, -1.82, 33.47], [-3.33, 0.12, 33.42], [-2.94, 3.12, 32.07], [-7.62, -2.9, 31.76], [-8.76, -0.97, 31.76], [-5.08, -1.2, 31.46], [-4.71, 1.77, 29.98], [-7.55, -0.14, 29.93], [-10.42, -2.08, 30.04], [-7.86, -2.95, 28.75], [-5.23, -1.3, 28.33], [-6.12, 0.79, 28.43], [-4.96, 4.51, 28.1], [-2.53, 3.16, 26.88], [-5.4, 0.94, 26.22], [-8.2, -1.61, 25.75], [-5.4, -1.95, 25.28]], "relaxed_positions_A": [[-7.37, -5.44, 7.02], [-3.47, 3.15, 7.46], [-6.38, -2.2, 7.45], [-7.26, -7.55, 8.18], [-5.15, 3.66, 8.24], [-5.34, 1.98, 9.37], [-8.24, -3.5, 8.95], [-9.89, -0.5, 9.07], [-4.21, 4.42, 9.82], [-7.21, -0.6, 9.77], [-2.58, 1.72, 9.95], [-2.29, 3.78, 10.75], [-8.86, -0.04, 10.72], [-9.12, -1.85, 11.43], [-4.62, 0.51, 11.62], [-7.6, -4.46, 11.85], [-1.89, 0.48, 12.29], [-3.51, 3.27, 12.61], [-6.25, -2.08, 12.61], [-4.55, 7.73, 13.41], [-5.22, 3.86, 13.41], [-5.52, 2.08, 14.2], [-8.26, -3.27, 14.21], [-9.84, -0.59, 14.4], [-4.21, 4.45, 15.0], [-7.13, -0.6, 15.19], [-2.64, 1.79, 15.2], [-2.28, 3.86, 16.0], [-8.83, 0.0, 16.0], [-9.14, -1.79, 16.79], [-4.65, 0.6, 16.8], [-7.57, -4.45, 16.99], [-1.94, 0.59, 17.59], [-3.51, 3.27, 17.78], [-6.25, -2.08, 17.79], [-4.55, 7.73, 18.58], [-5.22, 3.86, 18.58], [-5.71, 2.1, 19.33], [-8.25, -3.44, 19.46], [-9.88, -0.55, 19.58], [-4.18, 4.3, 20.18], [-7.18, -1.05, 20.31], [-2.75, 1.69, 20.18], [-1.98, 3.48, 21.4], [-8.84, -0.39, 21.24], [-9.65, -2.07, 21.78], [-5.03, 0.25, 21.33], [-8.15, -6.0, 22.25], [-2.72, -0.05, 22.85], [-3.67, 2.65, 22.62], [-7.37, -3.28, 22.44], [-5.79, -1.68, 22.38], [-5.19, 3.27, 23.68], [-5.9, 1.47, 24.07], [-9.12, -3.28, 25.25], [-4.11, 2.72, 25.29], [-6.03, 2.28, 7.02], [-4.81, -4.58, 7.46], [-5.04, 5.52, 7.45], [-5.92, 0.17, 8.18], [-6.49, -4.07, 8.24], [-6.68, -5.74, 9.37], [-6.9, 4.22, 8.95], [-4.0, -0.5, 9.07], [-5.55, -3.3, 9.82], [-1.32, -0.6, 9.77], [-8.46, 1.72, 9.95], [-8.17, 3.78, 10.75], [-2.97, -0.04, 10.72], [-3.23, -1.85, 11.43], [-10.51, 0.51, 11.62], [-6.26, 3.27, 11.85], [-7.78, 0.48, 12.29], [-4.85, -4.46, 12.61], [-4.91, 5.65, 12.61], [-5.89, 0.0, 13.41], [-6.56, -3.86, 13.41], [-6.86, -5.65, 14.2], [-6.93, 4.46, 14.21], [-3.95, -0.59, 14.4], [-5.55, -3.27, 15.0], [-1.24, -0.6, 15.19], [-8.53, 1.79, 15.2], [-8.16, 3.86, 16.0], [-2.94, 0.0, 16.0], [-3.25, -1.79, 16.79], [-10.54, 0.6, 16.8], [-6.23, 3.27, 16.99], [-7.82, 0.59, 17.59], [-4.85, -4.46, 17.78], [-4.91, 5.65, 17.79], [-5.89, 0.0, 18.58], [-6.56, -3.86, 18.58], [-6.74, -5.66, 19.38], [-6.93, 4.54, 19.3], [-3.8, -0.62, 19.18], [-5.53, -3.25, 20.15], [-1.21, -0.58, 20.59], [-8.28, 1.39, 20.6], [-8.12, 3.56, 20.9], [-3.12, -0.06, 20.94], [-3.6, -1.95, 21.47], [-10.28, 0.46, 22.27], [-6.3, 3.35, 22.07], [-7.66, -0.4, 22.8], [-4.85, -3.94, 22.67], [-4.65, 5.14, 23.37], [-0.48, -0.26, 23.12], [-6.39, -4.4, 24.09], [-1.17, -0.81, 25.16], [-6.65, 3.95, 24.82], [-7.74, -5.52, 26.42], [-5.33, 4.21, 49.05], [-2.36, -1.87, 48.63], [-7.8, -5.84, 48.39], [-9.84, 0.81, 47.26], [-5.32, 6.87, 47.28], [-3.44, -2.6, 46.82], [-5.53, 4.02, 45.74], [-7.97, -5.9, 45.44], [-11.39, -0.12, 45.41], [-5.37, -4.18, 45.23], [-7.28, 2.69, 43.82], [-10.12, 0.77, 43.77], [-1.19, -1.15, 43.72], [-8.03, -5.88, 42.38], [-5.48, -4.17, 42.07], [-8.89, 1.62, 42.07], [-2.94, -2.47, 41.76], [-2.55, 0.52, 40.41], [-7.67, 2.47, 40.36], [-10.52, 0.55, 40.31], [-5.58, -4.18, 38.97], [-3.04, -2.48, 38.66], [-6.45, 3.32, 38.66], [-5.04, 6.95, 38.35], [-7.33, -5.51, 37.0], [-5.22, 4.16, 36.95], [-8.07, 2.25, 36.9], [-3.13, -2.49, 35.55], [-5.14, 6.94, 35.25], [-1.72, 1.15, 35.25], [-9.82, 0.92, 34.94], [-4.88, -3.81, 33.59], [-7.73, -5.73, 33.54], [-5.62, 3.94, 33.49], [-5.23, 6.94, 32.14], [-9.91, 0.92, 31.83], [-6.5, -4.88, 31.84], [-7.37, 2.62, 31.53], [-2.41, -2.06, 30.06], [-5.18, -3.97, 30.25], [-8.24, -5.93, 30.17], [-9.98, 0.94, 28.81], [-7.38, 2.63, 28.41], [-4.09, -3.24, 28.37], [-2.81, 0.37, 28.15], [-0.19, 0.03, 26.94], [-2.67, -2.22, 26.37], [-5.95, -4.3, 27.19], [-9.08, 1.1, 26.4], [-3.05, 0.35, 49.05], [-4.63, 2.0, 48.63], [-10.08, -1.98, 48.39], [-7.57, -3.06, 47.26], [-3.05, 3.01, 47.28], [-5.71, 1.26, 46.82], [-3.26, 0.16, 45.74], [-10.24, -2.04, 45.44], [-9.12, -3.98, 45.41], [-7.64, -0.32, 45.23], [-5.0, -1.17, 43.82], [-7.85, -3.09, 43.77], [-3.47, 2.72, 43.72], [-10.31, -2.02, 42.38], [-7.76, -0.31, 42.07], [-6.62, -2.24, 42.07], [-5.21, 1.39, 41.76], [-4.83, 4.38, 40.41], [-5.4, -1.39, 40.36], [-8.24, -3.31, 40.31], [-7.86, -0.32, 38.97], [-5.31, 1.39, 38.66], [-4.17, -0.55, 38.66], [-2.76, 3.09, 38.35], [-9.6, -1.64, 37.0], [-2.95, 0.3, 36.95], [-5.79, -1.62, 36.9], [-5.41, 1.38, 35.55], [-2.86, 3.08, 35.25], [-4.0, 5.01, 35.25], [-7.54, -2.94, 34.94], [-7.16, 0.05, 33.59], [-10.0, -1.86, 33.54], [-3.35, 0.08, 33.49], [-2.96, 3.07, 32.14], [-7.64, -2.95, 31.83], [-8.77, -1.02, 31.84], [-5.09, -1.25, 31.53], [-4.73, 1.76, 30.05], [-7.54, -0.18, 30.07], [-10.47, -2.18, 30.12], [-7.87, -2.99, 28.86], [-5.21, -1.3, 28.44], [-6.16, 0.74, 28.47], [-5.0, 4.4, 28.1], [-2.52, 3.13, 26.92], [-5.42, 1.03, 26.31], [-8.26, -1.6, 26.22], [-5.53, -2.01, 25.31]], "largest_force_eV_per_A": 0.022}, "notes_on_the_results": {"warnings": ["CaSnF₆'s bare levels, and so the dipole, are those of its partly filled plane, and may be far from a real surface's. So may the line-up, where the crystals hardly bond.", "The joined cell has rearranged, moving an atom of F in CaSnF₆ by 3.3 Å and an atom of As in Ca₄As₂O by 2.4 Å, and another search could end elsewhere.", "The crystals have begun to react or mix, and the values include that. These atoms have lost at least half of their shortest bonds to their own crystal, and are bonded to the other: 1 F of CaSnF₆ (from Ca to Ca), 3 F of CaSnF₆ (from Sn to Ca), 1 Sn of CaSnF₆ (from F to As) and 1 Ca of Ca₄As₂O (from O to F).", "Another arrangement ties with the reported one, so its values could have come first."]}, "run_times": ["structure search with the learned potential PET-MAD and D3 (210 atoms): 732 s on 16 vCPUs (AMD EPYC).", "r²SCAN+rVV10 potentials and edges of a bulk crystal in our DFT code, 2 runs (7 to 8 atoms): 5 to 6 s each on 16 vCPUs (AMD EPYC).", "HSE06 band edges of a bulk crystal in our DFT code, 2 runs (7 to 8 atoms): 7 to 9 s each on 16 vCPUs (AMD EPYC).", "r²SCAN+rVV10 relaxation of a slab in our DFT code, 3 runs (98 to 210 atoms): 125 to 1,296 s each on 16 vCPUs (Intel Xeon).", "r²SCAN+rVV10 single point of a slab in our DFT code, 3 runs (98 to 210 atoms): 139 to 597 s each on 16 vCPUs (Intel Xeon).", "structure search with the learned potential PET-MAD and D3 (210 atoms): 626 s on 16 vCPUs (Intel Xeon).", "r²SCAN+rVV10 single point of a slab in our DFT code, 2 runs (210 atoms): 338 s each on 32 vCPUs (Intel Xeon).", "r²SCAN+rVV10 single point of a slab in our DFT code, 3 runs (98 to 112 atoms): 115 to 180 s each on 16 vCPUs (AMD EPYC, Intel Xeon).", "potentials and band edges of a bulk crystal in our DFT code, in r²SCAN+rVV10, 2 runs (7 to 8 atoms): 5 to 6 s each on 16 vCPUs (AMD EPYC).", "r²SCAN+rVV10 relaxation of a slab in our DFT code (210 atoms): 783 s on 32 vCPUs (Intel Xeon).", "r²SCAN+rVV10 relaxation of a slab in our DFT code (98 atoms): 83 s on 16 vCPUs (AMD EPYC).", "energies of bare slabs, with their faces cut and relaxed, in the learned potential PET-MAD with D3 (98 atoms): 33 s on 4 vCPUs (AMD EPYC).", "HSE06 band edges of CaSnF₆, at listed points and over the zone, in our DFT code (8 atoms): 11 s on 16 vCPUs (AMD EPYC).", "HSE06 band edges of Ca₄As₂O, at listed points and over the zone, in our DFT code (7 atoms): 11 s on 16 vCPUs (AMD EPYC)."]}